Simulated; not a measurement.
{"series": "Ru clusters on Mo(110)", "what_changes": "the number of atoms", "about": "These values are gathered from the members' own records, and the series may have further members that aren't given here. A pair of members is compared in the methods that have both. The methods disagree on it if two put it in opposite orders, each by more than any stated margin, and it's otherwise too close to tell if one is within that margin. Signs are counted likewise. A percentage is null where the mean size is within the margin. Agreement between methods doesn't show that they're right.", "quantities": [{"quantity": "binding of the last atom, against a lone adatom, in eV", "methods_and_checks": ["Slab DFT in our DFT code, on the lowest flat and heaped clusters that a search with learned potentials and DFT found. Each semilocal method relaxed those, and any hybrid's or VASP's values are single points. A positive binding is a gain. One that breaks or much stretches a bond of the slab counts as reacted, and is used only where no other was found, or where most clusters react. A cluster is heaped if an atom sits on top of others, or stands over 1.2 Å above one and clearly further from the slab, so an upright one counts. Any other is called flat, and can be tilted, puckered or even three-dimensional. Either may be a saddle. This method missed our own marks against measurements. In r²SCAN+rVV10, dimers' binding on metals had a median error of 47% (0.09 eV; always guessing the measured median gives 34%), too strong in 6 of 14, with the right sign in 10 of 11 changes over 0.1 eV. Lone atoms' binding, nearly all on metals, had a median error of 26% (0.53 eV; always guessing the measured median gives 15%), too strong in 21 of 26, with the right sign in 48 of 62 changes over 0.1 eV. Whether the flat cluster of six is the lower gave the observed wetting in 50 of 59 pairs, and wrongly said 'wets' in 9 and 'does not wet' in 0, while guessing that metals alone are wetted gets 50. No nitride, silica or passivated face was among these. The search can miss a form's lowest cluster, and the slab, its mesh or a sheet's cell can be too small. A search of twice the effort from another seed, on 25 random pairs whose surface mostly stays intact, ended over 0.1 eV lower for 8 of 129 structures and as much higher for 1 (by at most 1.2 eV, or 11% of that one's binding against free atoms). It found 6 forms that the first hadn't, and missed 3. With a denser mesh (and a metal one layer thicker) or a wider sheet, the binding per atom of 12 clusters of four against free atoms moved by at most 0.09 eV (2%). Heaped less flat moved by at most 0.11 eV (10% of its mean size), but for one case whose new search missed the lowest heap, by 2.0 eV."], "members": [{"member": "2 atoms", "r²SCAN+rVV10": -0.03, "RPBE": -0.07, "PBEsol": 0.03}, {"member": "3 atoms", "r²SCAN+rVV10": 0.21, "RPBE": 0.14, "PBEsol": 0.24}, {"member": "4 atoms", "r²SCAN+rVV10": 0.18, "RPBE": 0.13, "PBEsol": 0.23}, {"member": "5 atoms", "r²SCAN+rVV10": 0.11, "RPBE": 0.06, "PBEsol": 0.15}, {"member": "6 atoms", "r²SCAN+rVV10": 0.04, "RPBE": -0.02, "PBEsol": 0.07}], "agreement": {"margin": 0.05, "all methods": {"on_each_member's_sign": {"agree": 3, "disagree": 0, "too_close_to_tell": 2}, "on_each_pair's_order": {"agree": 8, "disagree": 0, "too_close_to_tell": 2}}, "RPBE against r²SCAN+rVV10": {"on_each_member's_sign": {"agree": 3, "disagree": 0, "too_close_to_tell": 2}, "on_each_pair's_order": {"agree": 8, "disagree": 0, "too_close_to_tell": 2}, "mean_difference": -0.054, "mean_absolute_difference_as_percent_of_the_mean_size": 47.4, "mean_absolute_difference_in_changes_between_members_as_percent_of_their_mean_size": 11.3}, "PBEsol against r²SCAN+rVV10": {"on_each_member's_sign": {"agree": 3, "disagree": 0, "too_close_to_tell": 2}, "on_each_pair's_order": {"agree": 8, "disagree": 0, "too_close_to_tell": 2}, "mean_difference": 0.042, "mean_absolute_difference_as_percent_of_the_mean_size": 36.8, "mean_absolute_difference_in_changes_between_members_as_percent_of_their_mean_size": 12.9}}}, {"quantity": "energy per atom over the bulk metal, in eV", "methods_and_checks": ["Slab DFT in our DFT code, on the lowest flat and heaped clusters that a search with learned potentials and DFT found. Each semilocal method relaxed those, and any hybrid's or VASP's values are single points. A positive binding is a gain. One that breaks or much stretches a bond of the slab counts as reacted, and is used only where no other was found, or where most clusters react. A cluster is heaped if an atom sits on top of others, or stands over 1.2 Å above one and clearly further from the slab, so an upright one counts. Any other is called flat, and can be tilted, puckered or even three-dimensional. Either may be a saddle. This method missed our own marks against measurements. In r²SCAN+rVV10, dimers' binding on metals had a median error of 47% (0.09 eV; always guessing the measured median gives 34%), too strong in 6 of 14, with the right sign in 10 of 11 changes over 0.1 eV. Lone atoms' binding, nearly all on metals, had a median error of 26% (0.53 eV; always guessing the measured median gives 15%), too strong in 21 of 26, with the right sign in 48 of 62 changes over 0.1 eV. Whether the flat cluster of six is the lower gave the observed wetting in 50 of 59 pairs, and wrongly said 'wets' in 9 and 'does not wet' in 0, while guessing that metals alone are wetted gets 50. No nitride, silica or passivated face was among these. The search can miss a form's lowest cluster, and the slab, its mesh or a sheet's cell can be too small. A search of twice the effort from another seed, on 25 random pairs whose surface mostly stays intact, ended over 0.1 eV lower for 8 of 129 structures and as much higher for 1 (by at most 1.2 eV, or 11% of that one's binding against free atoms). It found 6 forms that the first hadn't, and missed 3. With a denser mesh (and a metal one layer thicker) or a wider sheet, the binding per atom of 12 clusters of four against free atoms moved by at most 0.09 eV (2%). Heaped less flat moved by at most 0.11 eV (10% of its mean size), but for one case whose new search missed the lowest heap, by 2.0 eV."], "members": [{"member": "2 atoms", "r²SCAN+rVV10": 0.48, "RPBE": 0.24, "PBEsol": 0.55}, {"member": "3 atoms", "r²SCAN+rVV10": 0.4, "RPBE": 0.19, "PBEsol": 0.48}, {"member": "4 atoms", "r²SCAN+rVV10": 0.37, "RPBE": 0.16, "PBEsol": 0.44}, {"member": "5 atoms", "r²SCAN+rVV10": 0.37, "RPBE": 0.16, "PBEsol": 0.44}, {"member": "6 atoms", "r²SCAN+rVV10": 0.38, "RPBE": 0.17, "PBEsol": 0.45}], "agreement": {"margin": 0.04, "all methods": {"on_each_member's_sign": {"agree": 5, "disagree": 0}, "on_each_pair's_order": {"agree": 4, "disagree": 0, "too_close_to_tell": 6}}, "RPBE against r²SCAN+rVV10": {"on_each_member's_sign": {"agree": 5, "disagree": 0}, "on_each_pair's_order": {"agree": 4, "disagree": 0, "too_close_to_tell": 6}, "mean_difference": -0.216, "mean_absolute_difference_as_percent_of_the_mean_size": 54.0, "mean_absolute_difference_in_changes_between_members_as_percent_of_their_mean_size": 24.0}, "PBEsol against r²SCAN+rVV10": {"on_each_member's_sign": {"agree": 5, "disagree": 0}, "on_each_pair's_order": {"agree": 4, "disagree": 0, "too_close_to_tell": 6}, "mean_difference": 0.072, "mean_absolute_difference_as_percent_of_the_mean_size": 18.0, "mean_absolute_difference_in_changes_between_members_as_percent_of_their_mean_size": 8.0}}}, {"quantity": "heaped less flat, for the whole cluster (positive if flat is lower), in eV", "methods_and_checks": ["Slab DFT in our DFT code, on the lowest flat and heaped clusters that a search with learned potentials and DFT found. Each semilocal method relaxed those, and any hybrid's or VASP's values are single points. A positive binding is a gain. One that breaks or much stretches a bond of the slab counts as reacted, and is used only where no other was found, or where most clusters react. A cluster is heaped if an atom sits on top of others, or stands over 1.2 Å above one and clearly further from the slab, so an upright one counts. Any other is called flat, and can be tilted, puckered or even three-dimensional. Either may be a saddle. This method missed our own marks against measurements. In r²SCAN+rVV10, dimers' binding on metals had a median error of 47% (0.09 eV; always guessing the measured median gives 34%), too strong in 6 of 14, with the right sign in 10 of 11 changes over 0.1 eV. Lone atoms' binding, nearly all on metals, had a median error of 26% (0.53 eV; always guessing the measured median gives 15%), too strong in 21 of 26, with the right sign in 48 of 62 changes over 0.1 eV. Whether the flat cluster of six is the lower gave the observed wetting in 50 of 59 pairs, and wrongly said 'wets' in 9 and 'does not wet' in 0, while guessing that metals alone are wetted gets 50. No nitride, silica or passivated face was among these. The search can miss a form's lowest cluster, and the slab, its mesh or a sheet's cell can be too small. A search of twice the effort from another seed, on 25 random pairs whose surface mostly stays intact, ended over 0.1 eV lower for 8 of 129 structures and as much higher for 1 (by at most 1.2 eV, or 11% of that one's binding against free atoms). It found 6 forms that the first hadn't, and missed 3. With a denser mesh (and a metal one layer thicker) or a wider sheet, the binding per atom of 12 clusters of four against free atoms moved by at most 0.09 eV (2%). Heaped less flat moved by at most 0.11 eV (10% of its mean size), but for one case whose new search missed the lowest heap, by 2.0 eV."], "members": [{"member": "4 atoms", "r²SCAN+rVV10": 2.68, "RPBE": 2.58, "PBEsol": 2.62}, {"member": "5 atoms", "r²SCAN+rVV10": 1.95, "RPBE": 1.93, "PBEsol": 1.75}, {"member": "6 atoms", "r²SCAN+rVV10": 1.74, "RPBE": 1.76, "PBEsol": 1.55}], "agreement": {"margin": 0.05, "all methods": {"on_each_member's_sign": {"agree": 3, "disagree": 0}, "on_each_pair's_order": {"agree": 3, "disagree": 0}}, "RPBE against r²SCAN+rVV10": {"on_each_member's_sign": {"agree": 3, "disagree": 0}, "on_each_pair's_order": {"agree": 3, "disagree": 0}, "mean_difference": -0.0333, "mean_absolute_difference_as_percent_of_the_mean_size": 2.2, "mean_absolute_difference_in_changes_between_members_as_percent_of_their_mean_size": 12.8}, "PBEsol against r²SCAN+rVV10": {"on_each_member's_sign": {"agree": 3, "disagree": 0}, "on_each_pair's_order": {"agree": 3, "disagree": 0}, "mean_difference": -0.15, "mean_absolute_difference_as_percent_of_the_mean_size": 7.1, "mean_absolute_difference_in_changes_between_members_as_percent_of_their_mean_size": 14.9}}}]}